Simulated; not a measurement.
{"material": "P6₄22 TaSi₂(0001) on P4/nmm LaSF(001)", "family": "metals on semiconductors and insulators", "design": {"substrate": "LaSF", "film": "TaSi2", "fit": 1}, "method": "One abrupt interface between two stoichiometric slabs in vacuum, at 0 K, with the film strained to the substrate. Indices are on the axes of each space group's standard setting. Each crystal was relaxed beforehand in r²SCAN+rVV10 in VASP. The learned potential PET-MAD ranked its faces and endings, and with D3 chose the arrangement, and but for magnetic metals and some other magnets set the film's thinning and inner displacements and each slab's far face, which DFT holds as they are. r²SCAN+rVV10 in our DFT code (PAW, 480 eV, dipole correction) relaxed up to 6 Å on each side of the interface, and the same atoms of each slab alone, for up to three pairs of endings. The values are those of the pair with the highest work of separation less the cost of its two cuts, which is the potential's less what the bare slabs gain in DFT. Band edges are those of the unstrained bulk crystals in HSE06, plus any spin–orbit shift from r²SCAN in VASP, lined up by the atoms' potentials in each slab's middle, and followed to the interface along any field there.", "check_against_measurements": {"summary": "The barriers were compared with published measurements on 249 pairs, whatever face was measured and with a pair's two barriers related by its measured gap, and were 0.45 eV off for electrons and 0.53 for holes (root mean square), with the largest misses on wide gaps. Their differences between two substrates under one metal beat predicting none, though for electrons only narrowly without the gaps of over 5 eV, but those between two metals on one substrate didn't: they were 0.44 eV off against 0.38, though 70% of those measured at 0.2 eV or more had the right sign. The works were compared with those of 62 pairs, mostly from liquid drops on ceramics or glass and then raised by 28% (the median by which the solid metals' calculated surface energies exceed their liquids' measured surface tensions), and were 0.76 J/m² too high on average, most of all on nitrides, SiC and diamond, and their differences were worse than predicting none (1.04 against 0.54 J/m²). The dipole is unchecked. Where two metals' barriers were calculated to differ by 0.65 eV or more, the measured difference was typically a third of that, so a ranking of metals is the calculation's, and may not hold in real contacts. The 25 electron barriers that were calculated at 0.6 eV or less, with 1.5 eV or more for holes, were 0.5 eV too low on average. About a fifth of the library was added after this comparison: most of its magnets, ordered alloys and semimetals, every crystal of over 24 atoms, and those with Pr, Nd or a noble gas. Eleven electron barriers with those metals, seven of them Cr's, were then 0.77 eV off, or 0.43 without Cr on BN, which was 2.2 eV too low. Three more were stopped unfinished.", "properties": {"electron barrier": {"bar": "missed, with an error in a change of substrate of 0.63 eV, against a bar of 0.40 and 1.31 for predicting no change", "least_change_taken_as_resolved": "0.65 eV"}, "hole barrier": {"bar": "missed, with an error in a change of substrate of 0.80 eV, against a bar of 0.40 and 1.71 for predicting no change", "least_change_taken_as_resolved": "0.8 eV"}}, "failed": {"a barrier's change between two metals on one substrate": "an error of 0.44 eV, against a bar of 0.40 and 0.38 for predicting no change", "work of separation": "an error in a change of 1.04 J/m², against a bar of 0.45 and 0.54 for predicting no change"}}, "known_limit": "Against measurements of liquid metals on crystals with a gap, this method's works of separation did worse than predicting no change. They are those of ideal, clean faces, and can be many times the measured ones, above all on diamond, SiC and nitrides.", "warnings": ["Nothing tests how far the two crystals would react in time, or whether this interface could be grown. Other faces, endings or oxygen contents can give very different values."], "caution": "Some of these results are doubtful; see the notes after them.", "substrate": {"formula": "LaSF", "space_group": "P4/nmm", "lattice_lengths_A": [4.039, 4.039, 6.932], "face": "(001)", "cells_in_the_ending": 1, "outer_planes_before_relaxing": "S, La at 0.8 Å, F₂ at 2.4 Å", "on_the_relaxed_bare_face": "each element's outermost atom lies at a depth of 0.0 Å for S, 0.9 Å for La and 2.5 Å for F", "hse06_gap_eV": 2.35, "r2scan_rvv10_gap_without_spin_orbit_coupling_eV": 1.82, "spin_orbit_coupling_included": true, "bare_ionisation_energy_eV": 7.01, "bare_electron_affinity_eV": 4.66}, "film": {"formula": "TaSi2", "space_group": "P6_422", "lattice_lengths_A": [4.767, 4.767, 6.553], "face": "(0001)", "cells_in_the_ending": 1, "outer_planes_before_relaxing": "TaSi₂, TaSi₂ at 2.2 Å", "on_the_relaxed_bare_face": "each element's outermost atom lies at a depth of 0.0 Å for Si and 0.3 Å for Ta", "note": "The lattice lengths are the unstrained crystal's, and the bare levels the strained film's.", "bare_work_function_eV": 4.27}, "fit": "5 cells of TaSi₂(0001) on 6 of LaSF(001), with [1-100] along [100], in 97.9 Å² and 198 atoms; the film is strained by +1.7% and −2.2% in the plane and +0.3% along its normal", "values": {"electron_barrier_eV": 0.01, "hole_barrier_eV": 2.34, "work_of_separation_J_per_m2": 1.37, "shortest_distance_across_A": 2.51, "interface_dipole_eV": -0.39}, "standard_errors": {"electron_barrier_eV": 0.2, "hole_barrier_eV": 0.2, "interface_dipole_eV": 0.2}, "definitions": {"electron_barrier_eV": "The substrate's conduction edge less the Fermi level.", "hole_barrier_eV": "The Fermi level less the substrate's valence edge.", "work_of_separation_J_per_m2": "The energy to part the interface into two relaxed slabs, with the film still strained.", "shortest_distance_across_A": "The shortest distance between an atom of the substrate and one of the film.", "interface_dipole_eV": "How far joining raises the film's levels against the substrate's, from where a common vacuum level puts them.", "standard_errors": "Rough allowances for tied endings, a field in a slab, charge in r²SCAN's bands or a semimetal's gap on the k-mesh. They aren't statistical, and leave out the method's own error."}, "search": ["the learned potential PET-MAD, with D3's dispersion, relaxed 32 placings, and has a work of separation of 1.68 J/m² for this one", "LaSF ends, before relaxing and in one cell of its face, in S, La at 0.8 Å, F₂ at 2.4 Å", "TaSi₂ ends, before relaxing and in one cell of its face, in TaSi₂, TaSi₂ at 2.2 Å", "TaSi₂ is chiral, and the search may have laid it in either hand"], "other_endings": [], "bonding": "shortest distance across 2.51 Å (Ta–S, the film's atom first); contacts within 1.17 times their covalent radii and 0.7 Å of both atoms' shortest: Ta–S 6.1 per nm² at 2.51–2.70 Å, Si–La 10.2 per nm² at 3.24–3.51 Å", "structure": {"cell_A": [[-8.077, 0.0, 0.0], [-4.039, -12.116, 0.0], [0.0, 0.0, 46.08]], "symbols": "S La F F La S S La F F La S S La F F La S S La F F La S S La F F La S S La F F La S S La F F La S S La F F La S S La F F La S S La F F La S S La F F La S S La F F La S S La F F La S S La F F La S S La F F La S S La F F La S S La F F La S S La F F La S Ta Si Si Ta Si Si Ta Si Si Ta Si Si Ta Si Si Ta Si Si Ta Si Si Ta Si Si Ta Si Si Ta Si Si Ta Si Si Ta Si Si Ta Si Si Ta Si Si Ta Si Si Ta Si Si Ta Si Si Ta Si Si Ta Si Si Ta Si Si Ta Si Si Ta Si Si Ta Si Si Ta Si Si Ta Si Si Ta Si Si Ta Si Si Ta Si Si Ta Si Si Ta Si Si", "substrate_atoms": 108, "positions_from_the_learned_potential_A": [[-6.06, -8.08, 6.98], [-8.07, -6.06, 7.88], [-8.07, -8.08, 9.5], [-6.06, -6.06, 9.5], [-6.06, -8.08, 11.1], [-8.08, -6.06, 11.93], [-6.06, -8.08, 14.03], [-8.08, -6.06, 14.85], [-8.08, -8.08, 16.44], [-6.06, -6.06, 16.44], [-6.06, -8.08, 18.04], [-8.08, -6.06, 18.86], [-6.06, -8.08, 20.96], [-8.07, -6.06, 21.74], [-8.07, -8.09, 23.28], [-6.06, -6.04, 23.39], [-6.05, -8.08, 24.87], [-8.07, -6.38, 25.83], [-6.06, -4.04, 6.98], [-8.07, -2.02, 7.88], [-8.07, -4.04, 9.5], [-6.06, -2.02, 9.5], [-6.06, -4.04, 11.1], [-8.08, -2.02, 11.93], [-6.06, -4.04, 14.03], [-8.08, -2.02, 14.85], [-8.08, -4.04, 16.44], [-6.06, -2.02, 16.44], [-6.06, -4.04, 18.04], [-8.08, -2.02, 18.86], [-6.06, -4.04, 20.96], [-8.07, -2.04, 21.79], [-8.07, -4.13, 23.46], [-6.05, -2.02, 23.45], [-6.04, -4.06, 25.06], [-8.06, -2.23, 25.84], [-10.09, -8.08, 6.98], [-4.03, -6.06, 7.88], [-4.03, -8.08, 9.5], [-10.09, -6.06, 9.5], [-10.09, -8.08, 11.1], [-4.04, -6.06, 11.93], [-10.1, -8.08, 14.03], [-4.04, -6.06, 14.85], [-4.04, -8.08, 16.44], [-2.02, -6.06, 16.44], [-10.1, -8.08, 18.04], [-4.04, -6.06, 18.86], [-10.1, -8.08, 20.96], [-4.04, -6.04, 21.73], [-4.05, -8.08, 23.33], [-2.01, -6.03, 23.38], [-10.13, -8.07, 24.85], [-4.04, -6.01, 25.71], [-2.02, -4.04, 6.98], [-4.03, -2.02, 7.88], [-4.03, -4.04, 9.5], [-2.02, -2.02, 9.5], [-2.02, -4.04, 11.1], [-4.04, -2.02, 11.93], [-2.02, -4.04, 14.03], [-4.04, -2.02, 14.85], [-4.04, -4.04, 16.44], [-2.02, -2.02, 16.44], [-2.02, -4.04, 18.04], [-4.04, -2.02, 18.86], [-2.02, -4.04, 20.96], [-4.04, -2.0, 21.79], [-4.03, -3.96, 23.46], [-2.01, -2.02, 23.46], [-2.01, -4.07, 25.04], [-4.03, -1.79, 25.86], [-6.06, -12.11, 6.98], [-8.07, -10.1, 7.88], [-4.03, -0.0, 9.5], [-6.06, -10.1, 9.5], [-2.02, -0.0, 11.1], [-8.08, -10.1, 11.93], [-2.02, 0.0, 14.03], [-8.08, -10.1, 14.85], [-4.04, 0.0, 16.44], [-6.06, -10.1, 16.44], [-2.02, 0.0, 18.04], [-8.08, -10.1, 18.86], [-2.02, 0.0, 20.96], [-8.08, -10.1, 21.74], [-8.07, -12.03, 23.46], [-6.07, -10.13, 23.4], [-6.04, -12.09, 25.04], [-8.14, -9.76, 25.87], [-10.09, -12.11, 6.98], [-4.03, -10.1, 7.88], [-8.07, -0.0, 9.5], [-10.09, -10.1, 9.5], [-6.06, -0.0, 11.1], [-4.04, -10.1, 11.93], [-6.06, 0.0, 14.03], [-4.04, -10.1, 14.85], [0.0, 0.0, 16.44], [-10.1, -10.1, 16.44], [-6.06, 0.0, 18.04], [-4.04, -10.1, 18.86], [-6.06, 0.0, 20.96], [-4.04, -10.12, 21.73], [-8.07, -0.08, 23.46], [-10.09, -10.12, 23.38], [-10.1, -12.09, 25.06], [-4.02, -10.13, 25.7], [-3.98, -8.07, 38.99], [-5.28, -5.61, 39.1], [-10.76, -10.54, 39.09], [-10.04, -9.29, 36.89], [-4.72, -9.28, 36.89], [-3.25, -6.86, 36.89], [-3.98, -10.5, 34.74], [-5.34, -8.13, 34.72], [-10.7, -8.01, 34.72], [-3.98, -8.08, 32.5], [-5.35, -5.6, 32.54], [-10.69, -10.55, 32.54], [-10.03, -9.29, 30.36], [-4.74, -9.29, 30.33], [-3.23, -6.85, 30.33], [-3.99, -10.49, 28.17], [-5.33, -8.1, 28.17], [-10.73, -8.04, 28.17], [-8.02, -10.5, 38.99], [-9.32, -8.04, 39.1], [-2.68, -0.84, 39.09], [-6.0, -11.71, 36.89], [-8.76, -11.71, 36.89], [-7.29, -9.29, 36.89], [-3.98, -0.8, 34.74], [-9.38, -10.56, 34.72], [-6.66, -10.44, 34.72], [-8.02, -10.49, 32.51], [-9.38, -8.01, 32.52], [-2.63, -0.88, 32.56], [-6.01, -11.7, 30.45], [-8.75, -11.73, 30.39], [-7.3, -9.26, 30.3], [-3.98, -0.85, 28.25], [-9.3, -10.63, 28.23], [-6.69, -10.59, 28.21], [-3.98, -3.23, 38.99], [-5.28, -0.77, 39.1], [-2.68, -5.69, 39.09], [-1.97, -4.44, 36.89], [-4.72, -4.44, 36.89], [-3.25, -2.02, 36.89], [-3.98, -5.65, 34.74], [-5.34, -3.29, 34.72], [-2.62, -3.17, 34.72], [-3.98, -3.24, 32.52], [-5.35, -0.73, 32.56], [-2.62, -5.74, 32.56], [-1.96, -4.44, 30.45], [-4.71, -4.47, 30.37], [-3.24, -2.01, 30.38], [-3.98, -5.65, 28.17], [-5.28, -3.3, 28.25], [-2.63, -3.26, 28.25], [-8.02, -0.8, 38.99], [-5.28, -10.46, 39.1], [-6.72, -3.27, 39.09], [-6.0, -2.02, 36.89], [-0.68, -2.02, 36.89], [-11.33, -11.71, 36.89], [-8.02, -3.23, 34.74], [-1.31, -0.86, 34.72], [-6.66, -0.74, 34.72], [-8.02, -0.79, 32.52], [-5.34, -10.41, 32.56], [-6.65, -3.3, 32.56], [-6.0, -2.02, 30.41], [-0.69, -2.01, 30.38], [-11.33, -11.68, 30.36], [-8.02, -3.17, 28.24], [-1.3, -0.78, 28.24], [-6.73, -0.74, 28.26], [-8.02, -5.65, 38.99], [-1.24, -3.19, 39.1], [-6.72, -8.11, 39.09], [-6.0, -6.86, 36.89], [-8.76, -6.86, 36.89], [-7.29, -4.44, 36.89], [-8.02, -8.07, 34.74], [-9.38, -5.71, 34.72], [-6.66, -5.59, 34.72], [-8.03, -5.66, 32.51], [-1.3, -3.16, 32.56], [-6.66, -8.14, 32.53], [-6.0, -6.86, 30.38], [-8.75, -6.88, 30.3], [-7.29, -4.42, 30.39], [-8.03, -8.05, 28.0], [-9.35, -5.55, 28.19], [-6.75, -5.54, 28.25]], "relaxed_positions_A": [[-6.06, -8.08, 6.98], [-8.07, -6.06, 7.88], [-8.07, -8.08, 9.5], [-6.06, -6.06, 9.5], [-6.06, -8.08, 11.1], [-8.08, -6.06, 11.93], [-6.06, -8.08, 14.03], [-8.08, -6.06, 14.85], [-8.08, -8.08, 16.44], [-6.06, -6.06, 16.44], [-6.06, -8.08, 18.04], [-8.08, -6.06, 18.86], [-6.06, -8.08, 20.96], [-8.07, -6.04, 21.75], [-8.07, -8.08, 23.22], [-6.05, -6.01, 23.36], [-6.04, -8.06, 24.77], [-8.11, -6.41, 25.79], [-6.06, -4.04, 6.98], [-8.07, -2.02, 7.88], [-8.07, -4.04, 9.5], [-6.06, -2.02, 9.5], [-6.06, -4.04, 11.1], [-8.08, -2.02, 11.93], [-6.06, -4.04, 14.03], [-8.08, -2.02, 14.85], [-8.08, -4.04, 16.44], [-6.06, -2.02, 16.44], [-6.06, -4.04, 18.04], [-8.08, -2.02, 18.86], [-6.06, -4.04, 20.96], [-8.07, -2.03, 21.85], [-8.06, -4.13, 23.46], [-6.05, -2.02, 23.45], [-6.04, -4.07, 25.15], [-8.1, -2.18, 25.84], [-10.09, -8.08, 6.98], [-4.03, -6.06, 7.88], [-4.03, -8.08, 9.5], [-10.09, -6.06, 9.5], [-10.09, -8.08, 11.1], [-4.04, -6.06, 11.93], [-10.1, -8.08, 14.03], [-4.04, -6.06, 14.85], [-4.04, -8.08, 16.44], [-2.02, -6.06, 16.44], [-10.1, -8.08, 18.04], [-4.04, -6.06, 18.86], [-10.1, -8.08, 20.96], [-4.04, -6.02, 21.75], [-4.03, -8.08, 23.28], [-2.02, -6.03, 23.35], [-10.11, -8.09, 24.77], [-4.03, -6.09, 25.72], [-2.02, -4.04, 6.98], [-4.03, -2.02, 7.88], [-4.03, -4.04, 9.5], [-2.02, -2.02, 9.5], [-2.02, -4.04, 11.1], [-4.04, -2.02, 11.93], [-2.02, -4.04, 14.03], [-4.04, -2.02, 14.85], [-4.04, -4.04, 16.44], [-2.02, -2.02, 16.44], [-2.02, -4.04, 18.04], [-4.04, -2.02, 18.86], [-2.02, -4.04, 20.96], [-4.04, -2.0, 21.85], [-4.04, -3.98, 23.46], [-2.02, -2.02, 23.42], [-2.0, -4.09, 25.05], [-4.01, -1.86, 25.85], [-6.06, -12.11, 6.98], [-8.07, -10.1, 7.88], [-4.03, -0.0, 9.5], [-6.06, -10.1, 9.5], [-2.02, -0.0, 11.1], [-8.08, -10.1, 11.93], [-2.02, 0.0, 14.03], [-8.08, -10.1, 14.85], [-4.04, 0.0, 16.44], [-6.06, -10.1, 16.44], [-2.02, 0.0, 18.04], [-8.08, -10.1, 18.86], [-2.02, 0.0, 20.96], [-8.08, -10.11, 21.75], [-8.08, -12.03, 23.46], [-6.05, -10.13, 23.35], [-6.06, -12.07, 25.05], [-8.03, -9.74, 25.8], [-10.09, -12.11, 6.98], [-4.03, -10.1, 7.88], [-8.07, -0.0, 9.5], [-10.09, -10.1, 9.5], [-6.06, -0.0, 11.1], [-4.04, -10.1, 11.93], [-6.06, 0.0, 14.03], [-4.04, -10.1, 14.85], [0.0, 0.0, 16.44], [-10.1, -10.1, 16.44], [-6.06, 0.0, 18.04], [-4.04, -10.1, 18.86], [-6.06, 0.0, 20.96], [-4.03, -10.13, 21.75], [-8.07, -0.06, 23.46], [-10.09, -10.15, 23.37], [-10.1, -12.08, 25.16], [-4.03, -10.06, 25.72], [-4.0, -8.08, 39.05], [-5.3, -5.62, 39.15], [-10.77, -10.54, 39.15], [-10.06, -9.29, 36.94], [-4.73, -9.29, 36.95], [-3.27, -6.87, 36.95], [-4.0, -10.5, 34.8], [-5.36, -8.14, 34.78], [-10.71, -8.02, 34.78], [-4.0, -8.08, 32.56], [-5.38, -5.59, 32.58], [-10.7, -10.57, 32.58], [-10.06, -9.28, 30.4], [-4.74, -9.32, 30.37], [-3.26, -6.84, 30.36], [-4.0, -10.5, 28.19], [-5.36, -8.13, 28.18], [-10.73, -8.03, 28.18], [-8.04, -10.5, 39.05], [-9.34, -8.04, 39.15], [-2.7, -0.85, 39.15], [-6.02, -11.71, 36.94], [-8.77, -11.71, 36.95], [-7.31, -9.29, 36.95], [-4.0, -0.81, 34.8], [-9.4, -10.56, 34.78], [-6.67, -10.44, 34.78], [-8.03, -10.49, 32.57], [-9.41, -8.0, 32.57], [-2.63, -0.89, 32.6], [-6.02, -11.71, 30.47], [-8.77, -11.73, 30.39], [-7.32, -9.26, 30.3], [-4.0, -0.85, 28.23], [-9.36, -10.61, 28.24], [-6.69, -10.64, 28.18], [-4.0, -3.23, 39.05], [-5.3, -0.77, 39.15], [-2.7, -5.7, 39.15], [-1.98, -4.44, 36.94], [-4.73, -4.44, 36.95], [-3.27, -2.02, 36.95], [-4.0, -5.66, 34.8], [-5.36, -3.29, 34.78], [-2.64, -3.17, 34.78], [-4.0, -3.23, 32.57], [-5.37, -0.73, 32.58], [-2.62, -5.74, 32.59], [-1.98, -4.45, 30.48], [-4.73, -4.47, 30.39], [-3.25, -2.01, 30.38], [-4.01, -5.66, 28.19], [-5.29, -3.32, 28.22], [-2.66, -3.31, 28.2], [-8.04, -0.81, 39.05], [-5.3, -10.46, 39.15], [-6.74, -3.27, 39.15], [-6.02, -2.02, 36.94], [-0.69, -2.02, 36.95], [-11.35, -11.71, 36.95], [-8.04, -3.23, 34.8], [-1.32, -0.87, 34.78], [-6.67, -0.75, 34.78], [-8.04, -0.81, 32.57], [-5.37, -10.42, 32.59], [-6.67, -3.31, 32.58], [-6.02, -2.02, 30.42], [-0.71, -2.03, 30.38], [-11.34, -11.69, 30.38], [-8.04, -3.18, 28.23], [-1.31, -0.72, 28.18], [-6.77, -0.73, 28.23], [-8.04, -5.66, 39.05], [-1.26, -3.2, 39.15], [-6.74, -8.12, 39.15], [-6.02, -6.87, 36.94], [-8.77, -6.87, 36.95], [-7.31, -4.45, 36.95], [-8.04, -8.08, 34.8], [-9.4, -5.72, 34.78], [-6.67, -5.59, 34.78], [-8.04, -5.66, 32.57], [-1.33, -3.16, 32.59], [-6.67, -8.16, 32.57], [-6.02, -6.87, 30.41], [-8.76, -6.89, 30.3], [-7.3, -4.43, 30.39], [-8.04, -8.06, 27.92], [-9.4, -5.51, 28.17], [-6.75, -5.56, 28.24]], "largest_force_eV_per_A": 0.063}, "notes_on_the_results": {"warnings": ["The Fermi level has reached r²SCAN's own conduction band, whose carriers hold it back, so the barriers are less sure. The edges are read just behind the relaxed atoms."]}, "run_times": ["structure search with the learned potential PET-MAD and D3 (198 atoms): 343 s on 16 vCPUs (AMD EPYC).", "r²SCAN+rVV10 potentials and edges of a bulk crystal in our DFT code (6 atoms): 9 s on 16 vCPUs (Intel Xeon).", "HSE06 band edges of a bulk crystal in our DFT code (6 atoms): 19 s on 16 vCPUs (Intel Xeon).", "r²SCAN+rVV10 relaxation of a slab in our DFT code, 3 runs (90 to 198 atoms): 34 to 564 s each on 16 vCPUs (AMD EPYC, Intel Xeon).", "r²SCAN+rVV10 single point of a slab in our DFT code (198 atoms): 270 s on 60 vCPUs (Intel Xeon).", "r²SCAN+rVV10 single point of a slab in our DFT code, 2 runs (90 to 108 atoms): 88 to 149 s each on 16 vCPUs (Intel Xeon)."]}